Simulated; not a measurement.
{"formula": "Rb2LiGdF6", "space_group": "Fm-3m", "property": "orbital make-up of the electronic states", "method": {"name": "r²SCAN, with Löwdin's projections of the states", "program": "our DFT code", "known_error": "In our tests on 61 crystals, our DFT code and VASP agreed within 0.05 eV on a centre and 1 point on a share nine times in ten, but another choice of orbitals often changes a share by 10 to 60% of itself, and typically moves a centre by 0.1 eV, or by 0.3 for an early metal's d and 0.7 for a metal's p."}, "notes": ["Our DFT code projects the states on free atoms' orbitals, made orthogonal by Löwdin's method, and our own script averages over energy, so counts and shares are approximate.", "A shell's centre is the mean energy of the middle 80% of its filled states, over all its element's atoms, and its marks are the means around their 10% and 90% points. Its count includes its share of the bonds, so a formally empty shell has one too.", "What a shell has below the lowest energy that is counted, as in the 2s bands of N, O and F, is left out, so its count can be short.", "r²SCAN puts Gd's filled 4f states about 3 eV too high, and its empty ones too low.", "Energies are from the valence-band top, and states are counted down to −12 eV, or −17 for Rb 4p. A shell may have gaps between its marks, so its centre is a mean and needn't be a level. Weight in a distant band can pull a mark far out, and the centre too.", "The shares of the highest filled and the lowest empty state are means over any states that are degenerate with them. Those within 0.3 eV can differ, since a flatter band nearby can outweigh that state.", "The rest of the states lies in shells that aren't named, such as most elements' outer s, or in no orbital, as between the atoms. Most metals' empty p shells aren't projected on, so their neighbours' counts and shares take in part of that weight.", "The d shell of Gd is wide enough to take in part of the neighbours' states, so its weight in the filled states can be too high.", "These states are calculated without spin–orbit coupling, which would split Gd 4f and Rb 4p.", "The remaining notes are on the crystal's structure and ground state.", "The gap of a halide in r²SCAN is typically 25 to 35% too narrow, by our tests.", "r²SCAN can choose the wrong magnetic order, or give one to a crystal that really has none."], "caution": "The crystal's structure or ground state is in some doubt; see the notes after the results.", "structure": {"cell": {"a": 8.593}, "sites": [["Rb", "8c", 0.25, 0.25, 0.25], ["Li", "4a", 0, 0, 0], ["Gd", "4b", 0.5, 0.5, 0.5], ["F", "24e", 0.243, 0, 0]], "relaxed_in": "r²SCAN", "starting_structure": "a guess, made by putting other elements into another crystal's structure, and relaxing or resizing it with learned potentials"}, "values": {"filled_shells": {"Rb 4p": {"electrons_per_atom": 5.9, "centre_eV": -7.53, "lower_mark_eV": -7.7, "upper_mark_eV": -7.4}, "Gd 5d": {"electrons_per_atom": 1.1, "centre_eV": -2.1, "lower_mark_eV": -4.4, "upper_mark_eV": -1.5}, "Gd 4f": {"electrons_per_atom": 7.1, "centre_eV": -0.72, "lower_mark_eV": -1.7, "upper_mark_eV": -0.1}, "F 2p": {"electrons_per_atom": 5.7, "centre_eV": -1.51, "lower_mark_eV": -2.4, "upper_mark_eV": -0.8}}, "shares_within_0.3_eV_of_the_valence_band_top_percent": {"Gd 4f": 61, "F 2p": 38, "the rest": 1}, "shares_within_0.3_eV_of_the_conduction_band_bottom_percent": {"Gd 4f": 99, "F 2p": 1, "the rest": 1}, "shares_of_the_highest_filled_state_percent": {"Gd 4f": 53, "F 2p": 46, "the rest": 1}, "shares_of_the_lowest_empty_state_percent": {"Gd 4f": 99, "the rest": 1}, "other_spins_edge_below_the_valence_band_top_eV": 0.72, "other_spins_edge_above_the_conduction_band_bottom_eV": 0.91, "top_and_bottom_have_opposite_spins": true}, "ground_state": {"method": "r²SCAN", "program": "our DFT code", "energy_above_hull_meV_per_atom": 47, "magnetic_order": "ferromagnetic", "kind_of_order_is_decided_in_this_method": false}, "notes_on_the_results": {"notes": ["The highest energy at which Rb 4p holds most of the states is −7.37 eV, and the next band begins 4.40 eV above that.", "The remaining notes are on the crystal's structure and ground state.", "The magnetic order is undecided, since the lowest states are too close to rank with confidence."]}, "run_times": {"this_property": ["Our DFT code, r²SCAN single point with density of states (10 atoms, 5×5×5 k-mesh, 11×11×11 k-mesh for the density of states, spin-polarised): 11 s on 16 vCPUs (Intel Xeon)."]}}